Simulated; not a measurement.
{"series": "Wet etching by HF₂⁻, with 3 further water molecules: Si(OSiH₃)₂R–OSiH₃", "what_changes": "the group R on the centre", "about": "These values are gathered from the members' own records, and the series may have further members that aren't given here. A pair of members is compared in the methods that have both. The methods disagree on it if two put it in opposite orders, each by more than any stated margin, and it's otherwise too close to tell if one is within that margin. Signs are counted likewise. A percentage is null where the mean size is within the margin. Agreement between methods doesn't show that they're right.", "quantities": [{"quantity": "the free-energy barrier at 25 °C, in kJ/mol, as the largest rise from the separate reactants, their complex or an intermediate", "methods_and_checks": ["Each cluster is a free molecule, whose name gives the bond that breaks after a dash, or as atoms 1 and 2 of its SMILES, and one step's rate isn't a film's etch rate. The functionals' values are def2-TZVPD single points by PySCF 2.15.1, in SMD water unless another continuum is named, on B3LYP-D4's structures, which a learned potential proposed, and with B3LYP-D4's vibrations. Any CCSD(T) is Psi4 1.11's DLPNO, with MP2's correction to the basis limit and ωB97M-V's solvation. The separate reactants are the cluster alone, and the etchant with its waters, each at 1 mol/L but for water, which is pure. Every method's barrier is along the path whose top is the lowest found by ωB97M-V, though it may start from a minimum beside that path, and every method's highest free energy is on that same path, which needn't be the lowest by the other methods. These calculations missed their check against measurements. ωB97M-V's barriers are 13 kJ/mol (17%) off on average for molecules in water, and order 49 of 53 clearly different pairs rightly, but its differences are about as far off as the measured ones are large. Against films' etch rates it's 27 kJ/mol (30%) off for Si, Ge and their compounds, and 44 (54%) too low for metals' oxides. It orders only 24 of 35 clear pairs of films rightly, and wrongly makes nitride faster than silica in dilute HF, and Ge slower than Si in H₂O₂."]}, {"quantity": "the path's highest free energy above the separate reactants at 25 °C, in kJ/mol", "methods_and_checks": ["Each cluster is a free molecule, whose name gives the bond that breaks after a dash, or as atoms 1 and 2 of its SMILES, and one step's rate isn't a film's etch rate. The functionals' values are def2-TZVPD single points by PySCF 2.15.1, in SMD water unless another continuum is named, on B3LYP-D4's structures, which a learned potential proposed, and with B3LYP-D4's vibrations. Any CCSD(T) is Psi4 1.11's DLPNO, with MP2's correction to the basis limit and ωB97M-V's solvation. The separate reactants are the cluster alone, and the etchant with its waters, each at 1 mol/L but for water, which is pure. Every method's barrier is along the path whose top is the lowest found by ωB97M-V, though it may start from a minimum beside that path, and every method's highest free energy is on that same path, which needn't be the lowest by the other methods. These calculations missed their check against measurements. ωB97M-V's barriers are 13 kJ/mol (17%) off on average for molecules in water, and order 49 of 53 clearly different pairs rightly, but its differences are about as far off as the measured ones are large. Against films' etch rates it's 27 kJ/mol (30%) off for Si, Ge and their compounds, and 44 (54%) too low for metals' oxides. It orders only 24 of 35 clear pairs of films rightly, and wrongly makes nitride faster than silica in dilute HF, and Ge slower than Si in H₂O₂."], "members": [{"member": "Si(OSiH₃)₂(OH)–OSiH₃", "ωB97M-V": 54.3, "PBE0-D3(BJ)": 59.5, "r²SCAN-D4": 46.8, "LC-ωPBE-D3(BJ)": 64.9, "CCSD(T)": 70.7, "ωB97M-V in C-PCM": 52.4}, {"member": "Si(OSiH₃)₂(O⁻)–OSiH₃", "ωB97M-V": 52.6, "PBE0-D3(BJ)": 57.1, "r²SCAN-D4": 42.4, "LC-ωPBE-D3(BJ)": 61.7, "ωB97M-V in C-PCM": 41.5}, {"member": "Si(OSiH₃)₂F–OSiH₃", "ωB97M-V": 54.3, "r²SCAN-D4": 45.1, "CCSD(T)": 74.0, "ωB97M-V in C-PCM": 61.2}, {"member": "Si(OSiH₃)₂Cl–OSiH₃", "ωB97M-V": 54.2, "PBE0-D3(BJ)": 63.7, "r²SCAN-D4": 53.1, "LC-ωPBE-D3(BJ)": 63.3, "ωB97M-V in C-PCM": 62.8}, {"member": "SiH(OSiH₃)₂–OSiH₃", "ωB97M-V": 61.3, "PBE0-D3(BJ)": 63.3, "r²SCAN-D4": 51.6, "LC-ωPBE-D3(BJ)": 65.2, "ωB97M-V in C-PCM": 64.5}, {"member": "Si(OSiH₃)₂(CH₃)–OSiH₃", "ωB97M-V": 71.3, "PBE0-D3(BJ)": 78.6, "r²SCAN-D4": 67.7, "LC-ωPBE-D3(BJ)": 81.6, "CCSD(T)": 83.3, "ωB97M-V in C-PCM": 70.1}, {"member": "Si(OSiH₃)₂(NH₂)–OSiH₃", "ωB97M-V": 47.7, "PBE0-D3(BJ)": 54.5, "r²SCAN-D4": 39.6, "LC-ωPBE-D3(BJ)": 53.4, "ωB97M-V in C-PCM": 59.7}, {"member": "Si(OSiH₃)₂(OCH₃)–OSiH₃", "ωB97M-V": 65.6, "PBE0-D3(BJ)": 76.4, "r²SCAN-D4": 62.5, "LC-ωPBE-D3(BJ)": 77.6, "ωB97M-V in C-PCM": 67.6}, {"member": "Si(OPO(OH)₂)(OSiH₃)₂–OSiH₃", "ωB97M-V": 21.1, "PBE0-D3(BJ)": 19.0, "r²SCAN-D4": 4.4, "LC-ωPBE-D3(BJ)": 28.1, "ωB97M-V in C-PCM": 16.8}, {"member": "Si(OSiH₃)₂(SiH₃)–OSiH₃", "ωB97M-V": 61.1, "PBE0-D3(BJ)": 67.6, "r²SCAN-D4": 58.0, "LC-ωPBE-D3(BJ)": 68.9, "ωB97M-V in C-PCM": 61.6}]}]}